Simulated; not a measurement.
{"material": "NiCuSb2", "structure_type": "space group P-3m1", "space_group": "P-3m1 (164)", "method": "Plane-wave PAW DFT, on a perfect, fully ordered crystal. r²SCAN, PBEsol and RPBE each relaxed it at 0 K within its space group, and searched its primitive cell for a lower electronic or magnetic state. Each keeps its own lattice. The main method is r²SCAN, whose lattice and moments any further method takes, with no such search. Spin–orbit coupling is left out unless it's named. The values are thermal means at 295 K over the interpolated bands' Fermi surface, of both spins. ρλ is the resistivity times the mean free path if every state has the same path, and at equal specularity and reflection a lower one usually means that walls and grain boundaries cost less. Its mean is that of the mean conductivity. The ballistic conductance is per area of the named plane. Sheets are counted in the double-zone scheme where the space group sticks bands together. These values have no lab check of their own.", "conventional_cell_by_method": {"r²SCAN": {"a_A": 4.063, "c_A": 5.1103}, "PBEsol": {"a_A": 4.0439, "c_A": 5.0487}, "RPBE": {"a_A": 4.1433, "c_A": 5.2064}}, "primitive_cell_in_r²SCAN": {"vectors_A": [[4.063, 0.0, 0.0], [-2.0315, 3.5186, 0.0], [0.0, 0.0, 5.1103]], "fractional_sites": [["Ni", 0.0, 0.0, 0.0], ["Cu", 0.0, 0.0, 0.5], ["Sb", 0.3333, 0.6667, 0.2255], ["Sb", 0.6667, 0.3333, 0.7745]]}, "by_method": {"r²SCAN": {"rho_lambda_1e-16_ohm_m2": {"along a": 10.3, "along c": 15.6, "mean": 11.6}, "ballistic_conductance_1e15_S_m2": {"(0001)": 0.564, "(10-10)": 0.69, "(11-20)": 0.7, "(10-11)": 0.635, "mean over all planes": 0.645}, "area_of_both_spins_per_A2": 26.3, "mean_speed_1e5_m_s": 9.2, "states_per_eV_and_atom": 0.348}, "PBEsol": {"rho_lambda_1e-16_ohm_m2": {"along a": 9.8, "along c": 14.5, "mean": 11.0}, "ballistic_conductance_1e15_S_m2": {"(0001)": 0.606, "(10-10)": 0.729, "(11-20)": 0.742, "(10-11)": 0.672, "mean over all planes": 0.682}, "area_of_both_spins_per_A2": 27.8, "mean_speed_1e5_m_s": 8.98, "states_per_eV_and_atom": 0.367}, "RPBE": {"rho_lambda_1e-16_ohm_m2": {"along a": 10.4, "along c": 16.6, "mean": 11.9}, "ballistic_conductance_1e15_S_m2": {"(0001)": 0.536, "(10-10)": 0.68, "(11-20)": 0.693, "(10-11)": 0.625, "mean over all planes": 0.632}, "area_of_both_spins_per_A2": 25.7, "mean_speed_1e5_m_s": 8.46, "states_per_eV_and_atom": 0.389}, "r²SCAN with spin–orbit coupling": {"rho_lambda_1e-16_ohm_m2": {"along a": 10.5, "along c": 16.0, "mean": 11.9}, "ballistic_conductance_1e15_S_m2": {"(0001)": 0.551, "(10-10)": 0.677, "(11-20)": 0.688, "(10-11)": 0.622, "mean over all planes": 0.632}, "area_of_both_spins_per_A2": 25.8, "mean_speed_1e5_m_s": 9.02, "states_per_eV_and_atom": 0.348}, "LAK": {"rho_lambda_1e-16_ohm_m2": {"along a": 10.7, "along c": 16.5, "mean": 12.1}, "ballistic_conductance_1e15_S_m2": {"(0001)": 0.536, "(10-10)": 0.664, "(11-20)": 0.673, "(10-11)": 0.609, "mean over all planes": 0.619}, "area_of_both_spins_per_A2": 25.2, "mean_speed_1e5_m_s": 9.3, "states_per_eV_and_atom": 0.336}, "TASK": {"rho_lambda_1e-16_ohm_m2": {"along a": 10.4, "along c": 16.0, "mean": 11.8}, "ballistic_conductance_1e15_S_m2": {"(0001)": 0.551, "(10-10)": 0.682, "(11-20)": 0.691, "(10-11)": 0.627, "mean over all planes": 0.636}, "area_of_both_spins_per_A2": 25.9, "mean_speed_1e5_m_s": 9.66, "states_per_eV_and_atom": 0.328}, "HSE06": {"rho_lambda_1e-16_ohm_m2": {"along a": 10.4, "along c": 16.7, "mean": 11.9}, "ballistic_conductance_1e15_S_m2": {"(0001)": 0.533, "(10-10)": 0.681, "(11-20)": 0.691, "(10-11)": 0.624, "mean over all planes": 0.631}, "area_of_both_spins_per_A2": 25.7, "mean_speed_1e5_m_s": 11.0, "states_per_eV_and_atom": 0.285}}, "mean_rho_lambda": {"range_across_methods_as_percent_of_their_mean": 9.7, "over_copper's_in_the_same_functional": {"r²SCAN": 1.77, "PBEsol": 1.68, "RPBE": 1.72, "r²SCAN with spin–orbit coupling": 1.8, "LAK": 1.84, "TASK": 1.8, "HSE06": 1.8}}, "sheets_in_r²SCAN_at_0_K_with_at_least_1_percent_of_the_area": [{"copies": 1, "form": "open", "percent_of_the_area": 75.0, "mean_speed_1e5_m_s": 9.65}, {"copies": 1, "form": "open", "percent_of_the_area": 16.0, "mean_speed_1e5_m_s": 7.19}, {"copies": 1, "form": "open", "percent_of_the_area": 9.4, "mean_speed_1e5_m_s": 8.65}], "percent_of_the_projected_states_within_0.1_eV_of_the_Fermi_level_in_r²SCAN": {"Ni s": 1, "Ni p": 2, "Ni d": 24, "Cu s": 4, "Cu p": 2, "Cu d": 9, "Sb s": 9, "Sb p": 50}, "run_times": ["r²SCAN relaxation of the crystal, with a search for lower electronic states, in the DFT code (4 atoms): 80 s on 32 vCPUs (AMD EPYC 9755).", "PBEsol relaxation of the crystal, with a search for lower electronic states, in the DFT code (4 atoms): 56 s on 32 vCPUs (AMD EPYC 9755).", "RPBE relaxation of the crystal, with a search for lower electronic states, in the DFT code (4 atoms): 57 s on 32 vCPUs (Intel Xeon).", "r²SCAN Fermi surface, in the DFT code (4 atoms): 14 s on 16 vCPUs (AMD EPYC).", "PBEsol Fermi surface, in the DFT code (4 atoms): 11 s on 16 vCPUs (Intel Xeon 6975P-C).", "RPBE Fermi surface, in the DFT code (4 atoms): 12 s on 16 vCPUs (Intel Xeon 6975P-C).", "r²SCAN with spin–orbit coupling Fermi surface, in the DFT code (4 atoms): 37 s on 16 vCPUs (Intel Xeon 6975P-C).", "LAK Fermi surface, in the DFT code (4 atoms): 29 s on 16 vCPUs (Intel Xeon).", "TASK Fermi surface, in the DFT code (4 atoms): 18 s on 16 vCPUs (Intel Xeon).", "HSE06 Fermi surface, in the DFT code (4 atoms): 28 s on 16 vCPUs (Intel Xeon 6975P-C)."]}